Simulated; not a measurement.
{"title": "F dissolved in TiB₂, between its sites and at its vacancies", "series": ["F in conducting borides, oxides and phosphides, at vacancies", "F in conducting borides, oxides and phosphides, between the sites", "Light impurities in TiB₂, at B vacancies", "Light impurities in TiB₂, at Ti vacancies", "Light impurities in TiB₂, between the sites"], "method": "Plane-wave PAW DFT in VASP 6.6.1, in a neutral periodic cell of the ideal crystal, of fixed size, with no spin–orbit coupling. The supercells have no spin, though PBEsol tested the guest's main structures for a moment. The learned potentials PET-OMat-S 1.0 and PET-MAD-S 1.6 proposed structures and shaped the optimiser's steps, and give none of the values. r²SCAN relaxed them with quicker settings: a coarse 2×2×2 k-mesh, a smearing of 0.2 eV, a cutoff of 400 eV, and softer PAW datasets, some with fewer semicore shells. Those also gave the guest's force constants, by central differences with the host held still. Its final energies are single points at 500 eV, with the recommended or harder datasets, on a 5×5×5 mesh in the coarse mesh's density (Harris's energy), extrapolated from a smearing of 0.1 eV to none. For those each structure was given any symmetry that it had within 0.1 Å, and stretched to those datasets' lattice, which was relaxed at 800 eV. r²SCAN+rVV10, PBEsol and RPBE gave single points at those structures on the coarse mesh, stretched to each one's own lattice (for r²SCAN+rVV10 only to first order, by the pressure), and take r²SCAN's correction for the mesh and its force constants. Each relaxed its own gases and elements.", "search": "Each potential relaxed the guest from starts all over the crystal and within 2.8 Å of each vacancy, and shook the lowest forms. Forms with a neighbour of another element in the vacancy, and the guest at that neighbour's site, were also sought. r²SCAN screened the unlike low ones by single points, and relaxed the likeliest. A lower form can be missed, and the guest meets no other defect or guest. Twenty random cases were searched again, harder and from another seed but with the same potentials. They gave no lower interstitial, and one trap that was 0.04 eV lower. ", "definitions": "A solution energy is that of putting one guest atom in the crystal, in the lowest form found, and is positive where that costs energy. It's static unless it has the zero-point energies, of the guest and the gas alone. At a vacancy the guest may take the empty site or lie beside it, and the removed atom joins its own pure element (α-rhombohedral B; hexagonal close-packed Ti), so those energies are lower in a crystal that is poor in that element, and the sites are not for one equilibrium. A binding energy is that gained when an interstitial guest meets a vacancy that is already there. A solubility is the guests per host atom in equilibrium with 1 bar of each named gas, for an ideal gas and guests that don't meet. Above about −2 it only says how far the guest's activity must fall for the solution to be dilute, and any compound that the guest forms with the host would cap it. Values at a temperature count the guest's own harmonic vibrations and its equivalent places, but not the host's vibrations, expansion, melting or changes of phase, which can be worth a decade or two. A relaxation volume is the defect's swelling of the crystal at a fixed shape: the rise in the cell's pressure times its volume, over the bulk modulus for an even scaling of the perfect crystal. A free crystal's can differ much where the crystal is anisotropic or its atoms shift under pressure, and a small one even in sign. The strain energy is roughly what the even swelling would release, and hasn't been taken off.", "known_errors": "We found no sound measurement for this sort of guest and host, so these values are unchecked. In tests, a still finer mesh moved solution and binding energies by up to 0.07 eV (6%) in eight cases, harder datasets at 600 eV by up to 0.04 eV (1%) in six, and a self-consistent density moved five solution energies by up to 0.03 eV (1%). Seventeen metals' vacancies were within 3% of a second program's. The fine mesh's own correction can be 0.6 eV (20 to 60%), so the other methods, which borrow it, aren't wholly independent. The cell's size wasn't tested. Relaxation volumes come from the coarse mesh, and were up to 12% off for five interstitials, and probably about 20% for copper's vacancy, though one doubtful test gave 50%.", "host": {"name": "TiB₂", "structure": "AlB₂ type", "space_group": "P6/mmm (191)", "r²SCAN lattice constants, Å": [3.027, 3.027, 3.228], "r²SCAN bulk modulus, under a uniform stretch with no relaxation, GPa": 262, "supercell": "192 sites, about 12 Å or more from their images", "formation energy, eV per atom": {"r²SCAN": -1.12, "r²SCAN+rVV10": -1.13, "PBEsol": -1.12, "RPBE": -1.03}, "r²SCAN mean Bader charges, e": {"Ti": 1.51, "B": -0.75}}, "forms": {"as an interstitial": {"solution energy, eV": {"from F₂ gas": {"static": {"r²SCAN": 3.72, "r²SCAN+rVV10": 3.63, "PBEsol": 3.83, "RPBE": 4.14}, "with zero-point energies": {"r²SCAN": 3.79, "r²SCAN+rVV10": 3.7, "PBEsol": 3.9, "RPBE": 4.21}}, "from HF, leaving H₂": {"static": {"r²SCAN": 6.55, "r²SCAN+rVV10": 6.46, "PBEsol": 6.63, "RPBE": 6.84}, "with zero-point energies": {"r²SCAN": 6.53, "r²SCAN+rVV10": 6.44, "PBEsol": 6.61, "RPBE": 6.83}}}, "agreement": "r²SCAN, r²SCAN+rVV10, PBEsol and RPBE put the static solution energy from F₂ gas from 3.63 to 4.14 eV, a spread of 14% of r²SCAN's value.", "log₁₀ of the solubility in this form": {"under F₂": {"100 °C": {"r²SCAN": -55.5, "r²SCAN+rVV10": -54.4, "PBEsol": -57.0, "RPBE": -61.2}, "400 °C": {"r²SCAN": -32.9, "r²SCAN+rVV10": -32.2, "PBEsol": -33.7, "RPBE": -36.0}, "800 °C": {"r²SCAN": -22.3, "r²SCAN+rVV10": -21.9, "PBEsol": -22.8, "RPBE": -24.3}}, "under HF and H₂": {"100 °C": {"r²SCAN": -93.0, "r²SCAN+rVV10": -91.7, "PBEsol": -94.1, "RPBE": -97.0}, "400 °C": {"r²SCAN": -53.8, "r²SCAN+rVV10": -53.1, "PBEsol": -54.4, "RPBE": -56.0}, "800 °C": {"r²SCAN": -35.5, "r²SCAN+rVV10": -35.1, "PBEsol": -35.9, "RPBE": -36.9}}}, "r²SCAN's lowest form": {"form": "The guest lies 1.27 Å from the nearest site, which is one of B.", "guest's nearest atoms' distances, Å": {"B": [1.55], "Ti": [1.96, 1.96, 1.96]}, "guest's Bader charge, e": -0.91, "guest's Bader volume, Å³": 6.9, "quanta of the guest's vibrations, meV": [58, 71, 71], "relaxation volume, Å³": 11.3, "strain energy of the fixed cell, eV": 0.06, "atoms around the guest (x y z from it, Å)": "B 0.00 0.00 1.55; Ti -1.67 -0.96 -0.39; Ti 1.67 -0.96 -0.39; Ti 0.00 1.93 -0.39; B 0.00 0.00 -2.18; B -1.58 0.91 1.43; B 1.58 0.91 1.43; B 0.00 -1.83 1.43; B -1.51 0.87 -1.99; B 1.51 0.87 -1.99; B 0.00 -1.75 -1.99; B 3.04 0.00 1.29; B -3.04 0.00 1.29; B -1.52 2.63 1.29; B 1.52 2.63 1.29; B 1.52 -2.64 1.29; B -1.52 -2.64 1.29; Ti -1.53 -0.89 2.91; Ti 1.53 -0.89 2.91; Ti 0.00 1.77 2.91; Ti -3.01 1.74 -0.34; Ti 3.01 1.74 -0.34"}}, "at the B vacancy": {"lone vacancy's formation energy, eV": {"r²SCAN": 3.24, "r²SCAN+rVV10": 3.29, "PBEsol": 3.38, "RPBE": 3.1}, "solution energy, with the making of the vacancy, eV": {"from F₂ gas": {"static": {"r²SCAN": 3.45, "r²SCAN+rVV10": 3.4, "PBEsol": 3.75, "RPBE": 3.88}, "with zero-point energies": {"r²SCAN": 3.5, "r²SCAN+rVV10": 3.45, "PBEsol": 3.8, "RPBE": 3.94}}, "from HF, leaving H₂": {"static": {"r²SCAN": 6.27, "r²SCAN+rVV10": 6.22, "PBEsol": 6.55, "RPBE": 6.58}, "with zero-point energies": {"r²SCAN": 6.24, "r²SCAN+rVV10": 6.19, "PBEsol": 6.52, "RPBE": 6.56}}}, "binding energy, eV": {"static": {"r²SCAN": 3.52, "r²SCAN+rVV10": 3.53, "PBEsol": 3.46, "RPBE": 3.36}, "with zero-point energies": {"r²SCAN": 3.53, "r²SCAN+rVV10": 3.54, "PBEsol": 3.47, "RPBE": 3.37}}, "agreement": "r²SCAN, r²SCAN+rVV10, PBEsol and RPBE put the static binding energy from 3.36 to 3.53 eV, a spread of 5% of r²SCAN's value.", "log₁₀ of the vacancies per host atom that would trap half of the guests": {"100 °C": {"r²SCAN": -47.9, "r²SCAN+rVV10": -48.1, "PBEsol": -47.2, "RPBE": -45.8}, "400 °C": {"r²SCAN": -26.7, "r²SCAN+rVV10": -26.8, "PBEsol": -26.3, "RPBE": -25.5}, "800 °C": {"r²SCAN": -16.9, "r²SCAN+rVV10": -16.9, "PBEsol": -16.6, "RPBE": -16.1}}, "in r²SCAN": {"form": "The guest lies 1.0 Å from the nearest site, which is one of B. Site with no atom of its own within 0.7 Å: B (1.0 Å from the guest).", "guest's nearest atoms' distances, Å": {"Ti": [1.95, 1.95, 1.95], "B": [2.22, 2.22, 2.22, 2.37]}, "guest's Bader charge, e": -0.82, "guest's Bader volume, Å³": 7.6, "quanta of the guest's vibrations, meV": [45, 65, 65], "relaxation volume, Å³": 7.6, "strain energy of the fixed cell, eV": 0.03, "atoms around the guest (x y z from it, Å)": "Ti -1.60 -0.92 0.63; Ti 1.60 -0.92 0.63; Ti 0.00 1.85 0.63; B -1.65 0.95 -1.14; B 1.65 0.95 -1.14; B 0.00 -1.91 -1.14; B 0.00 0.00 2.37; B -1.51 0.87 2.23; B 1.51 0.87 2.23; B 0.00 -1.74 2.23; Ti -1.52 -0.88 -2.60; Ti 1.52 -0.88 -2.60; Ti 0.00 1.75 -2.60; B 3.04 0.00 -1.01; B -3.04 0.00 -1.01; B -1.52 2.63 -1.01; B 1.52 2.63 -1.01; B 1.52 -2.63 -1.01; B -1.52 -2.63 -1.01"}}, "at the Ti vacancy": {"lone vacancy's formation energy, eV": {"r²SCAN": 5.18, "r²SCAN+rVV10": 5.31, "PBEsol": 5.62, "RPBE": 4.94}, "solution energy, with the making of the vacancy, eV": {"from F₂ gas": {"static": {"r²SCAN": 5.85, "r²SCAN+rVV10": 5.87, "PBEsol": 6.27, "RPBE": 6.02}, "with zero-point energies": {"r²SCAN": 5.89, "r²SCAN+rVV10": 5.91, "PBEsol": 6.31, "RPBE": 6.06}}, "from HF, leaving H₂": {"static": {"r²SCAN": 8.68, "r²SCAN+rVV10": 8.69, "PBEsol": 9.07, "RPBE": 8.71}, "with zero-point energies": {"r²SCAN": 8.63, "r²SCAN+rVV10": 8.65, "PBEsol": 9.03, "RPBE": 8.68}}}, "binding energy, eV": {"static": {"r²SCAN": 3.05, "r²SCAN+rVV10": 3.08, "PBEsol": 3.18, "RPBE": 3.07}, "with zero-point energies": {"r²SCAN": 3.07, "r²SCAN+rVV10": 3.11, "PBEsol": 3.21, "RPBE": 3.09}}, "agreement": "r²SCAN, r²SCAN+rVV10, PBEsol and RPBE put the static binding energy from 3.05 to 3.18 eV, a spread of 4% of r²SCAN's value.", "log₁₀ of the vacancies per host atom that would trap half of the guests": {"100 °C": {"r²SCAN": -42.6, "r²SCAN+rVV10": -43.0, "PBEsol": -44.5, "RPBE": -42.9}, "400 °C": {"r²SCAN": -24.2, "r²SCAN+rVV10": -24.4, "PBEsol": -25.2, "RPBE": -24.3}, "800 °C": {"r²SCAN": -15.7, "r²SCAN+rVV10": -15.8, "PBEsol": -16.3, "RPBE": -15.8}}, "in r²SCAN": {"form": "The guest lies 1.17 Å from the nearest site, which is one of Ti. Site with no atom of its own within 0.7 Å: Ti (1.2 Å from the guest).", "guest's nearest atoms' distances, Å": {"B": [1.56]}, "guest's Bader charge, e": -0.84, "guest's Bader volume, Å³": 8.5, "quanta of the guest's vibrations, meV": [43, 46, 57], "relaxation volume, Å³": 3.6, "strain energy of the fixed cell, eV": 0.01, "atoms around the guest (x y z from it, Å)": "B -0.45 -0.26 -1.46; Ti -2.03 0.60 0.28; Ti -0.49 -2.06 0.28; B -0.54 -0.31 2.09; B -0.53 1.55 -1.53; B 1.08 -1.24 -1.53; B -0.53 1.45 1.94; B 0.99 -1.19 1.94; B -2.01 -1.16 -1.37; B 0.98 2.32 -1.37; B 2.50 -0.30 -1.37; B -2.02 -1.17 1.90; B 0.98 2.30 1.85; B 2.48 -0.30 1.85; B 2.49 1.44 -1.35; Ti 1.01 0.58 -3.00; Ti -0.52 3.19 0.25; Ti 2.50 -2.04 0.25; B -2.04 2.34 -1.38; B 1.01 -2.93 -1.38; B 2.48 1.43 1.86"}}}, "run_times": ["a perfect crystal, relaxed in r²SCAN in VASP, 4 runs (2 to 12 atoms): 85 to 417 s each on 32 vCPUs (AMD EPYC, Intel Xeon).", "a perfect crystal, relaxed in PBEsol in VASP, 3 runs (2 to 12 atoms): 95 to 209 s each on 32 vCPUs (AMD EPYC, Intel Xeon).", "a perfect crystal, relaxed in RPBE in VASP, 3 runs (2 to 12 atoms): 65 to 324 s each on 32 vCPUs (AMD EPYC, Intel Xeon).", "a perfect crystal, relaxed in r²SCAN+rVV10 in VASP, 3 runs (2 to 12 atoms): 88 to 400 s each on 32 vCPUs (AMD EPYC, Intel Xeon).", "a reference gas, relaxed in r²SCAN in VASP, with its vibrations, 3 runs (2 atoms): 197 to 355 s each on 16 vCPUs (AMD EPYC, Intel Xeon).", "a reference gas, relaxed in PBEsol in VASP, with its vibrations, 3 runs (2 atoms): 142 to 195 s each on 16 vCPUs (AMD EPYC, Intel Xeon).", "a reference gas, relaxed in RPBE in VASP, with its vibrations, 3 runs (2 atoms): 90 to 153 s each on 16 vCPUs (AMD EPYC).", "a reference gas, relaxed in r²SCAN+rVV10 in VASP, with its vibrations, 3 runs (2 atoms): 550 to 829 s each on 16 vCPUs (AMD EPYC).", "single points in r²SCAN and r²SCAN+rVV10 in VASP, with Bader charges by critic2, and r²SCAN's levels on the fine mesh, 8 runs (191 to 193 atoms): 3,736 to 9,784 s each on 32 vCPUs (AMD EPYC, Intel Xeon).", "a PBEsol single point in VASP, on the coarse mesh, 8 runs (191 to 193 atoms): 819 to 1,438 s each on 16 vCPUs (AMD EPYC, Intel Xeon).", "a RPBE single point in VASP, on the coarse mesh, 8 runs (191 to 193 atoms): 818 to 1,350 s each on 16 vCPUs (AMD EPYC, Intel Xeon).", "a search for forms and paths with the learned potential PET-OMat-S 1.0, which only proposes structures (193 atoms): 1,414 s on 8 vCPUs (AMD EPYC).", "a search for forms and paths with the learned potential PET-MAD-S 1.6, which only proposes structures (193 atoms): 1,485 s on 8 vCPUs (AMD EPYC).", "the choice of the next runs, with any further paths from the learned potential PET-OMat-S 1.0, 4 runs: 2 to 3 s each on 4 vCPUs (AMD EPYC).", "a r²SCAN single point in VASP, to screen a proposed structure, 14 runs (192 to 193 atoms): 655 to 1,983 s each on 16 vCPUs (AMD EPYC, Intel Xeon).", "a r²SCAN relaxation in VASP, with the guest's force constants, 4 runs (192 to 193 atoms): 2,952 to 6,962 s each on 32 vCPUs (AMD EPYC, Intel Xeon).", "a r²SCAN search for a saddle in VASP, with the guest's force constants and a descent to its ends, 2 runs (193 atoms): 4,773 to 5,106 s each on 32 vCPUs (AMD EPYC, Intel Xeon).", "PBEsol single points in VASP, with and without spin, 4 runs (192 to 193 atoms): 1,837 to 3,049 s each on 16 vCPUs (AMD EPYC, Intel Xeon).", "a search for single sites' forms with the learned potential PET-MAD-S 1.6, which only proposes structures, 2 runs (191 atoms): 894 to 1,036 s each on 4 vCPUs (AMD EPYC).", "a search for single sites' forms with the learned potential PET-OMat-S 1.0, which only proposes structures, 2 runs (191 atoms): 666 to 718 s each on 4 vCPUs (AMD EPYC).", "a r²SCAN relaxation in VASP, 2 runs (191 atoms): 921 to 1,035 s each on 32 vCPUs (AMD EPYC, Intel Xeon).", "a search for the guest's forms at a vacancy with the learned potential PET-OMat-S 1.0, which only proposes structures, 4 runs (192 atoms): 318 to 510 s each on 8 vCPUs (AMD EPYC).", "a search for the guest's forms at a vacancy with the learned potential PET-MAD-S 1.6, which only proposes structures, 2 runs (192 atoms): 562 to 639 s each on 8 vCPUs (AMD EPYC)."]}